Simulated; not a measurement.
{"series": "incorporation of an adatom, as the crystal changes (dopant: Be; its sublattice: cation sites; face: (11-20); cover: none)", "what_changes": "the crystal", "about": "These values are gathered from the members' own records, and the series may have further members that aren't given here. A pair of members is compared in the methods that have both. The methods disagree on it if two put it in opposite orders, each by more than any stated margin, and it's otherwise too close to tell if one is within that margin. Signs are counted likewise. A percentage is null where the mean size is within the margin. Agreement between methods doesn't show that they're right.", "quantities": [{"quantity": "the incorporation energy, in eV", "methods_and_checks": ["Plane-wave PAW DFT on slabs in the DFT code, with no zero-point terms. A learned potential proposed the structures, r²SCAN+rVV10 converged them, and any other method is a single point on those. This sort of energy hasn't been checked against measurements. RPBE has no dispersion term, so can put a state that dispersion binds, as it does a large adsorbed molecule, far too high. The methods' agreement is therefore also counted without it."], "members": [{"member": "AlN", "r²SCAN+rVV10": -0.5, "HSE06-D3(BJ)": -0.56, "rev-vdW-DF2": -0.61, "RPBE": -0.65, "ωB97M-V": -0.56}, {"member": "GaN", "r²SCAN+rVV10": -1.82, "HSE06-D3(BJ)": -1.87, "rev-vdW-DF2": -2.02, "RPBE": -2.02, "ωB97M-V": -1.93}, {"member": "InN", "r²SCAN+rVV10": -2.24, "HSE06-D3(BJ)": -2.34, "rev-vdW-DF2": -2.39, "RPBE": -2.46}], "agreement": {"margin": 0.03, "all methods but RPBE": {"on_each_member's_sign": {"agree": 3, "disagree": 0}, "on_each_pair's_order": {"agree": 3, "disagree": 0}}, "all methods": {"on_each_member's_sign": {"agree": 3, "disagree": 0}, "on_each_pair's_order": {"agree": 3, "disagree": 0}}, "HSE06-D3(BJ) against r²SCAN+rVV10": {"on_each_member's_sign": {"agree": 3, "disagree": 0}, "on_each_pair's_order": {"agree": 3, "disagree": 0}, "mean_difference": -0.07, "mean_absolute_difference_as_percent_of_the_mean_size": 4.6, "mean_absolute_difference_in_changes_between_members_as_percent_of_their_mean_size": 2.9}, "rev-vdW-DF2 against r²SCAN+rVV10": {"on_each_member's_sign": {"agree": 3, "disagree": 0}, "on_each_pair's_order": {"agree": 3, "disagree": 0}, "mean_difference": -0.153, "mean_absolute_difference_as_percent_of_the_mean_size": 10.1, "mean_absolute_difference_in_changes_between_members_as_percent_of_their_mean_size": 5.2}, "ωB97M-V against r²SCAN+rVV10": {"on_each_member's_sign": {"agree": 2, "disagree": 0}, "on_each_pair's_order": {"agree": 1, "disagree": 0}, "mean_difference": -0.085, "mean_absolute_difference_as_percent_of_the_mean_size": 7.3, "mean_absolute_difference_in_changes_between_members_as_percent_of_their_mean_size": 3.8}, "RPBE against r²SCAN+rVV10": {"on_each_member's_sign": {"agree": 3, "disagree": 0}, "on_each_pair's_order": {"agree": 3, "disagree": 0}, "mean_difference": -0.19, "mean_absolute_difference_as_percent_of_the_mean_size": 12.5, "mean_absolute_difference_in_changes_between_members_as_percent_of_their_mean_size": 4.0}}}]}